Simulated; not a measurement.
{"material": "amorphous As₃₃Ge₁₃Te₅₄", "family": "chalcogenide glasses", "design": {"Ge": 13, "As": 33, "Sb": 0, "Si": 0, "Ga": 0, "chalcogens": {"Te": 100}}, "nominal_atomic_percent": {"As": 33, "Ge": 13, "Te": 54.0}, "method": "One small cell of this glass, which a learned potential quenched from the melt. r²SCAN-D3 in the DFT code relaxed the atoms without spin, in a cell whose volume the potential had set, and HSE06 was run on the result. A gap lies between a cell's highest filled and lowest empty levels at Γ. The gap without tail states leaves about four orbitals per hundred atoms out of each band. The formation energy is from the elements' crystals, with no correction. The quench is many orders of magnitude faster than any real melt's, and the glass has no hydrogen or pores, so a deposited film may be denser or lighter. This composition may crystallise or unmix when it is really melted. In tests r²SCAN-D3 lowered the potential's resting cells by 20 to 75 meV/atom, so the potential's structures are approximate.", "check_against_measurements": "None of these values has been checked against measurements.", "atoms_in_the_cell": {"As": 26, "Ge": 10, "Te": 42}, "shows_crystalline_order": false, "formation_energy_ev_per_atom": 0.095, "r2scan_gap_ev": 0.468, "r2scan_gap_without_tail_states_ev": 0.94, "hse06_gap_ev": 0.775, "hse06_gap_without_tail_states_ev": 1.264, "relaxation": {"converged": true, "steps": 17, "energy_change_ev": -2.35, "largest_force_left_ev_per_angstrom": 0.052}, "structure_from_the_learned_potential": {"cubic_cell_side_angstrom": 13.673, "positions_angstrom": {"As": [[5.179, 3.788, 5.327], [8.933, 6.234, 6.093], [4.833, 11.503, 4.364], [2.074, 10.104, 2.999], [10.97, 6.685, 2.66], [7.084, 5.727, 13.653], [2.049, 3.634, 6.291], [2.051, 8.776, 11.951], [11.808, 5.404, 4.61], [6.182, 4.66, 7.489], [5.924, 10.383, 2.396], [1.92, 4.991, 12.492], [11.024, 3.41, 7.599], [0.095, 4.671, 3.282], [2.068, 10.979, 10.604], [4.091, 10.966, 0.788], [3.286, 1.131, 13.144], [12.222, 11.101, 8.689], [4.112, 8.742, 13.307], [8.775, 13.465, 7.709], [7.662, 8.488, 11.407], [3.502, 9.452, 4.914], [10.213, 4.447, 1.813], [0.474, 9.759, 0.086], [12.571, 3.622, 1.357], [4.614, 2.775, 0.878]], "Ge": [[10.704, 1.136, 8.625], [9.904, 12.804, 2.675], [12.659, 11.245, 1.79], [9.908, 0.188, 12.866], [5.467, 11.845, 7.976], [11.878, 11.056, 11.187], [10.612, 7.64, 7.303], [0.732, 5.362, 7.481], [5.547, 9.723, 11.563], [7.896, 2.022, 4.125]], "Te": [[10.58, 6.879, 9.799], [1.388, 2.482, 11.941], [10.146, 10.196, 7.178], [6.292, 6.225, 11.196], [7.327, 13.638, 2.392], [9.57, 5.079, 13.008], [4.534, 9.672, 9.15], [10.481, 2.319, 4.254], [0.142, 11.408, 4.176], [4.999, 8.07, 3.281], [0.872, 7.971, 2.019], [1.882, 0.37, 1.555], [11.851, 0.098, 1.063], [8.806, 7.589, 3.826], [12.947, 13.538, 8.012], [3.231, 5.517, 4.854], [5.648, 12.1, 12.567], [10.277, 10.269, 2.28], [6.919, 4.351, 3.442], [0.75, 9.669, 8.608], [6.668, 7.209, 7.103], [2.575, 6.603, 8.864], [3.094, 4.916, 1.144], [13.049, 7.297, 6.1], [0.282, 2.484, 4.736], [9.406, 11.519, 11.865], [7.837, 8.243, 0.357], [0.253, 12.47, 12.04], [9.202, 4.546, 9.102], [2.739, 0.212, 9.465], [13.077, 5.461, 13.237], [13.101, 3.85, 9.147], [6.908, 13.307, 9.628], [11.004, 1.777, 11.155], [12.201, 8.721, 12.284], [3.42, 13.136, 6.968], [6.871, 10.965, 5.929], [3.836, 1.572, 3.114], [7.125, 1.532, 6.584], [4.0, 4.221, 8.949], [10.757, 13.331, 5.108], [7.874, 1.56, 0.127]]}}, "structure_relaxed_by_dft": {"cubic_cell_side_angstrom": 13.673, "positions_angstrom": {"As": [[4.992, 3.559, 5.645], [8.603, 6.044, 5.918], [4.782, 11.362, 4.353], [2.046, 10.08, 2.96], [10.685, 6.641, 2.465], [6.87, 6.175, 13.602], [1.785, 3.668, 6.089], [2.389, 8.689, 11.867], [11.554, 5.326, 4.341], [5.98, 4.611, 7.691], [6.014, 10.235, 2.484], [1.78, 5.106, 12.339], [10.685, 3.186, 7.795], [13.596, 4.706, 3.009], [2.38, 11.126, 10.894], [4.263, 10.784, 0.813], [3.323, 1.274, 12.789], [12.274, 11.237, 8.967], [4.459, 8.639, 13.193], [8.79, 13.291, 8.454], [7.89, 8.721, 11.027], [3.425, 9.326, 4.856], [10.135, 4.311, 1.745], [0.878, 9.505, 13.65], [12.452, 3.679, 1.022], [4.562, 3.04, 0.451]], "Ge": [[10.597, 1.144, 9.205], [10.082, 12.438, 3.089], [12.816, 11.141, 1.681], [10.001, 0.357, 13.173], [5.451, 11.982, 7.887], [12.135, 11.276, 11.428], [10.254, 7.677, 7.003], [0.379, 5.388, 7.183], [5.76, 9.874, 11.505], [8.172, 1.641, 4.504]], "Te": [[10.768, 6.878, 9.447], [1.27, 2.562, 11.856], [10.002, 10.157, 6.737], [6.433, 6.526, 10.98], [7.567, 13.329, 2.716], [8.929, 4.5, 13.055], [4.549, 9.805, 9.137], [10.742, 2.088, 4.403], [0.266, 11.58, 4.159], [4.971, 7.913, 3.283], [0.854, 7.854, 2.09], [2.259, 0.154, 1.259], [11.741, 0.073, 1.468], [8.358, 7.328, 3.597], [12.916, 0.085, 8.556], [3.302, 5.319, 4.742], [5.71, 12.175, 12.694], [10.479, 10.041, 2.417], [6.794, 3.741, 3.714], [1.023, 10.387, 8.724], [6.526, 7.148, 7.123], [2.06, 6.728, 8.646], [2.773, 4.838, 1.097], [12.699, 7.26, 5.763], [0.44, 2.438, 4.216], [9.542, 11.882, 11.794], [8.274, 8.408, 13.642], [0.544, 12.59, 12.3], [9.103, 4.731, 9.266], [3.064, 0.47, 9.391], [12.938, 5.617, 12.997], [12.983, 3.703, 8.876], [6.361, 0.049, 9.735], [11.125, 2.099, 11.642], [12.3, 8.883, 12.435], [3.497, 13.322, 6.813], [6.883, 10.876, 5.917], [4.328, 1.56, 2.618], [7.351, 1.272, 6.963], [3.701, 4.507, 9.053], [10.994, 13.193, 5.441], [7.967, 1.633, 0.614]]}}, "run_times": ["a learned potential's quench at 0.5 K/ps in LAMMPS, 4 melts to a run, 4 runs (400 atoms): 5,021 to 6,317 s each on 4 vCPUs (AMD EPYC).", "a learned potential's quench of 6 small cells in LAMMPS (79 atoms): 170 s on 4 vCPUs (AMD EPYC).", "r²SCAN-D3 relaxation, 6 runs (78 to 80 atoms): 179 to 498 s each on 16 vCPUs (AMD EPYC, Intel Xeon).", "r²SCAN-D3 single point, 6 runs (78 to 80 atoms): 12 to 29 s each on 16 vCPUs (Intel Xeon).", "HSE06 single point, 6 runs (78 to 80 atoms): 27 to 99 s each on 16 vCPUs (AMD EPYC, Intel Xeon)."]}